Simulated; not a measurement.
{"material": "amorphous Si₇₉Y₁₁Sr₁₀ oxide", "family": "silicate, aluminate and oxynitride glasses", "design": {"Al": 0, "Mg": 0, "Sr": 10, "La": 0, "Y": 11, "Sc": 0, "Ta": 0, "Ti": 0, "nitrogen": 0}, "nominal_atomic_percent": {"Si": 27.77, "Y": 3.87, "Sr": 3.52, "O": 64.85}, "method": "One small cell of this glass, which a learned potential quenched from the melt. r²SCAN in the DFT code relaxed the atoms without spin, in a cell whose volume the potential had set, and HSE06 was run on the result. A gap lies between a cell's highest filled and lowest empty levels at Γ, so tail and defect states count. The formation energy is from the elements' crystals and O₂ and N₂ molecules, with no correction. The quench is many orders of magnitude faster than any real melt's, and the glass has no hydrogen or pores, so a deposited film may be denser or lighter. This composition may crystallise or unmix when it is really melted.", "check_against_measurements": "None of these values has been checked against measurements.", "atoms_in_the_cell": {"O": 53, "Si": 22, "Sr": 3, "Y": 4}, "shows_crystalline_order": false, "formation_energy_ev_per_atom": -3.082, "r2scan_gap_ev": 4.866, "hse06_gap_ev": 5.942, "relaxation": {"converged": true, "steps": 12, "energy_change_ev": -0.122, "largest_force_left_ev_per_angstrom": 0.027}, "structure_from_the_learned_potential": {"cubic_cell_side_angstrom": 10.733, "positions_angstrom": {"O": [[7.108, 9.97, 2.782], [10.154, 6.716, 10.352], [0.45, 7.558, 5.042], [1.797, 5.281, 8.885], [8.431, 3.487, 3.528], [4.268, 4.787, 2.368], [1.567, 9.518, 2.268], [10.19, 9.751, 0.742], [1.385, 4.96, 6.337], [3.311, 3.293, 4.451], [6.295, 7.574, 0.968], [9.421, 0.992, 5.616], [3.691, 10.118, 3.734], [3.092, 4.004, 0.079], [5.448, 8.456, 4.677], [5.771, 6.485, 9.222], [4.051, 2.89, 7.374], [0.787, 9.867, 6.18], [10.167, 0.074, 3.169], [8.41, 7.791, 8.635], [4.622, 0.273, 9.041], [3.936, 6.48, 0.331], [10.084, 5.829, 7.908], [1.608, 10.542, 9.534], [5.985, 0.155, 0.528], [8.333, 0.979, 1.186], [1.362, 7.476, 7.484], [9.293, 5.24, 1.641], [6.284, 3.905, 8.309], [5.702, 4.483, 0.1], [6.238, 1.714, 2.741], [0.377, 4.264, 0.073], [1.329, 1.735, 4.954], [3.532, 10.326, 0.938], [6.057, 3.569, 5.678], [4.568, 10.295, 6.347], [0.97, 3.416, 3.1], [9.614, 5.86, 4.095], [2.542, 1.366, 2.554], [8.051, 5.31, 9.563], [0.371, 1.239, 7.601], [6.668, 9.687, 7.779], [10.065, 8.144, 2.772], [10.216, 1.311, 10.121], [1.135, 6.358, 1.54], [7.094, 5.61, 3.191], [8.397, 8.158, 4.733], [2.886, 8.376, 5.532], [9.239, 9.912, 7.362], [1.609, 2.622, 9.148], [8.301, 10.205, 9.77], [4.6, 8.735, 10.034], [6.206, 1.428, 7.21]], "Si": [[9.136, 6.415, 9.104], [8.607, 5.02, 3.096], [5.437, 0.065, 7.657], [4.158, 9.298, 5.083], [4.699, 10.299, 10.522], [0.953, 5.863, 7.592], [6.452, 5.004, 9.457], [1.372, 8.378, 6.102], [10.329, 0.165, 6.638], [9.751, 7.483, 4.24], [10.646, 9.584, 2.308], [9.262, 0.216, 0.102], [1.73, 4.039, 9.967], [10.635, 5.654, 0.825], [2.147, 2.459, 3.712], [0.832, 1.126, 9.205], [4.249, 4.915, 0.779], [8.149, 9.361, 8.423], [6.87, 0.54, 1.858], [5.254, 7.329, 10.53], [5.622, 3.01, 7.104], [2.858, 10.526, 2.409]], "Sr": [[7.378, 10.405, 5.2], [1.998, 5.565, 3.67], [1.757, 8.3, 10.482]], "Y": [[10.023, 2.059, 3.812], [2.132, 2.902, 6.656], [6.743, 7.822, 3.064], [5.791, 3.644, 3.604]]}}, "structure_relaxed_by_dft": {"cubic_cell_side_angstrom": 10.733, "positions_angstrom": {"O": [[7.1, 9.998, 2.823], [10.167, 6.694, 10.303], [0.457, 7.567, 5.055], [1.772, 5.144, 8.791], [8.45, 3.508, 3.482], [4.287, 4.821, 2.336], [1.589, 9.541, 2.297], [10.213, 9.767, 0.768], [1.335, 4.947, 6.258], [3.34, 3.329, 4.447], [6.23, 7.618, 0.99], [9.447, 0.974, 5.615], [3.713, 10.127, 3.756], [3.061, 4.022, 0.098], [5.416, 8.43, 4.707], [5.786, 6.538, 9.219], [4.069, 2.834, 7.343], [0.759, 9.842, 6.274], [10.196, 0.135, 3.159], [8.418, 7.781, 8.614], [4.607, 0.287, 9.065], [3.912, 6.489, 0.29], [10.059, 5.81, 7.863], [1.58, 10.479, 9.496], [6.001, 0.079, 0.53], [8.32, 0.966, 1.195], [1.363, 7.42, 7.484], [9.272, 5.272, 1.599], [6.245, 3.98, 8.239], [5.684, 4.517, 0.057], [6.194, 1.738, 2.67], [0.365, 4.25, 0.067], [1.367, 1.754, 4.97], [3.538, 10.343, 0.96], [6.097, 3.455, 5.64], [4.592, 10.326, 6.358], [1.004, 3.415, 3.103], [9.652, 5.875, 4.039], [2.569, 1.388, 2.58], [8.035, 5.309, 9.535], [0.364, 1.251, 7.625], [6.643, 9.659, 7.826], [10.1, 8.189, 2.792], [10.202, 1.276, 10.116], [1.119, 6.356, 1.507], [7.109, 5.643, 3.172], [8.415, 8.151, 4.728], [2.876, 8.422, 5.58], [9.2, 9.953, 7.395], [1.642, 2.542, 9.225], [8.294, 10.147, 9.823], [4.55, 8.743, 10.024], [6.246, 1.419, 7.285]], "Si": [[9.13, 6.397, 9.072], [8.609, 5.044, 3.067], [5.445, 0.071, 7.695], [4.16, 9.314, 5.11], [4.689, 10.292, 10.532], [0.926, 5.812, 7.544], [6.431, 5.041, 9.419], [1.358, 8.366, 6.139], [10.322, 0.172, 6.674], [9.772, 7.487, 4.232], [10.669, 9.631, 2.332], [9.252, 0.2, 0.126], [1.713, 3.996, 9.968], [10.623, 5.646, 0.795], [2.178, 2.479, 3.733], [0.825, 1.089, 9.223], [4.238, 4.93, 0.751], [8.133, 9.355, 8.45], [6.858, 0.534, 1.856], [5.232, 7.353, 10.528], [5.641, 2.984, 7.086], [2.877, 10.557, 2.435]], "Sr": [[7.427, 10.374, 5.22], [2.009, 5.553, 3.641], [1.751, 8.304, 10.549]], "Y": [[10.059, 2.111, 3.842], [2.143, 2.913, 6.669], [6.728, 7.84, 3.076], [5.813, 3.659, 3.567]]}}, "run_times": ["a learned potential's quench at 7 K/ps in LAMMPS, 4 melts to a run, 4 runs (399 to 401 atoms): 3,654 to 3,725 s each on 4 vCPUs (AMD EPYC).", "a learned potential's quench of 6 small cells in LAMMPS (82 atoms): 203 s on 4 vCPUs (AMD EPYC).", "r²SCAN relaxation, 6 runs (80 to 82 atoms): 26 to 73 s each on 16 vCPUs (AMD EPYC).", "r²SCAN single point, 6 runs (80 to 82 atoms): 9 to 19 s each on 16 vCPUs (AMD EPYC, Intel Xeon).", "HSE06 single point, 6 runs (80 to 82 atoms): 19 to 25 s each on 16 vCPUs (AMD EPYC)."]}